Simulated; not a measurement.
{"material": "amorphous La₅₃Si₃₇Al₁₀ oxynitride with 8% N", "family": "silicate, aluminate and oxynitride glasses", "design": {"Al": 10, "Mg": 0, "Sr": 0, "La": 53, "Y": 0, "Sc": 0, "Ta": 0, "Ti": 0, "nitrogen": 8}, "nominal_atomic_percent": {"La": 20.23, "Si": 14.12, "Al": 3.82, "O": 56.89, "N": 4.95}, "method": "One small cell of this glass, which a learned potential quenched from the melt. r²SCAN in the DFT code relaxed the atoms without spin, in a cell whose volume the potential had set, and HSE06 was run on the result. A gap lies between a cell's highest filled and lowest empty levels at Γ, so tail and defect states count. The formation energy is from the elements' crystals and O₂ and N₂ molecules, with no correction. The quench is many orders of magnitude faster than any real melt's, and the glass has no hydrogen or pores, so a deposited film may be denser or lighter. This composition may crystallise, unmix or lose nitrogen when it is really melted.", "check_against_measurements": "None of these values has been checked against measurements.", "atoms_in_the_cell": {"Al": 3, "La": 15, "N": 4, "O": 45, "Si": 12}, "shows_crystalline_order": false, "formation_energy_ev_per_atom": -3.201, "r2scan_gap_ev": 3.933, "hse06_gap_ev": 4.966, "relaxation": {"converged": true, "steps": 7, "energy_change_ev": -0.123, "largest_force_left_ev_per_angstrom": 0.045}, "structure_from_the_learned_potential": {"cubic_cell_side_angstrom": 10.502, "positions_angstrom": {"Al": [[1.861, 0.876, 8.764], [6.936, 6.812, 3.053], [1.216, 6.757, 10.365]], "La": [[5.624, 10.24, 3.447], [7.899, 2.319, 7.337], [7.38, 5.731, 8.836], [9.862, 0.677, 1.718], [4.319, 2.912, 9.132], [9.581, 4.481, 2.094], [1.826, 7.905, 3.604], [1.111, 1.26, 5.307], [3.092, 1.922, 2.0], [4.465, 5.507, 1.395], [4.008, 9.076, 10.037], [8.781, 8.6, 5.279], [4.807, 7.618, 5.576], [5.207, 3.691, 4.8], [0.759, 4.708, 7.405]], "N": [[3.773, 7.505, 7.875], [8.723, 6.606, 2.9], [6.545, 8.435, 9.532], [1.12, 7.125, 8.482]], "O": [[5.825, 5.545, 3.53], [4.677, 10.167, 5.735], [0.73, 2.746, 1.163], [5.492, 5.618, 6.951], [7.916, 0.474, 3.397], [5.483, 3.178, 1.003], [8.218, 2.381, 1.096], [4.604, 1.752, 3.702], [1.866, 8.481, 6.032], [2.966, 3.836, 0.404], [8.121, 0.131, 8.558], [3.099, 1.235, 7.357], [10.458, 0.032, 10.013], [5.822, 9.867, 1.108], [2.219, 9.568, 8.506], [1.578, 3.645, 5.298], [0.679, 5.025, 10.309], [9.609, 6.751, 6.646], [8.388, 8.854, 1.194], [1.563, 0.566, 3.231], [3.224, 4.055, 3.206], [5.442, 0.015, 8.235], [3.107, 0.928, 10.156], [1.489, 2.766, 9.038], [9.846, 9.046, 7.685], [2.843, 7.148, 0.487], [9.064, 4.114, 7.805], [6.252, 7.328, 1.476], [9.757, 2.398, 3.609], [4.989, 5.515, 9.499], [3.923, 8.457, 3.473], [9.126, 7.013, 9.306], [7.58, 4.806, 0.561], [6.75, 8.148, 4.216], [3.158, 4.692, 7.893], [2.927, 5.984, 4.939], [7.426, 2.718, 4.939], [7.049, 8.819, 6.872], [6.779, 3.038, 9.312], [0.958, 5.465, 3.324], [9.167, 0.828, 5.622], [5.419, 2.15, 6.821], [0.219, 7.438, 1.16], [10.087, 8.936, 3.167], [0.263, 0.938, 7.713]], "Si": [[10.009, 7.456, 8.055], [4.615, 0.717, 6.929], [4.256, 5.884, 8.058], [6.83, 8.644, 0.664], [9.805, 10.416, 8.56], [8.502, 1.657, 4.343], [7.026, 3.258, 0.441], [1.423, 3.575, 10.453], [2.216, 8.175, 7.605], [9.438, 7.863, 2.064], [2.128, 4.762, 4.203], [6.824, 9.514, 8.298]]}}, "structure_relaxed_by_dft": {"cubic_cell_side_angstrom": 10.502, "positions_angstrom": {"Al": [[1.871, 0.85, 8.802], [6.928, 6.82, 3.045], [1.204, 6.745, 10.37]], "La": [[5.632, 10.253, 3.448], [7.892, 2.295, 7.342], [7.39, 5.698, 8.833], [9.829, 0.695, 1.728], [4.31, 2.918, 9.124], [9.556, 4.5, 2.097], [1.827, 7.875, 3.553], [1.144, 1.272, 5.29], [3.107, 1.923, 1.997], [4.503, 5.49, 1.379], [4.011, 9.026, 10.021], [8.768, 8.597, 5.272], [4.768, 7.643, 5.558], [5.199, 3.696, 4.81], [0.766, 4.694, 7.42]], "N": [[3.777, 7.507, 7.876], [8.713, 6.631, 2.898], [6.576, 8.426, 9.524], [1.121, 7.087, 8.464]], "O": [[5.833, 5.537, 3.496], [4.652, 10.165, 5.753], [0.729, 2.731, 1.163], [5.496, 5.625, 6.943], [7.919, 0.489, 3.432], [5.448, 3.108, 0.969], [8.186, 2.371, 1.074], [4.607, 1.765, 3.725], [1.879, 8.467, 6.027], [2.953, 3.843, 0.403], [8.164, 0.134, 8.587], [3.128, 1.227, 7.418], [10.495, 0.002, 10.036], [5.808, 9.879, 1.103], [2.207, 9.542, 8.512], [1.588, 3.666, 5.286], [0.661, 5.005, 10.308], [9.591, 6.752, 6.645], [8.372, 8.884, 1.209], [1.527, 0.621, 3.223], [3.266, 4.051, 3.216], [5.477, 0.031, 8.249], [3.086, 0.887, 10.2], [1.492, 2.761, 9.05], [9.865, 9.031, 7.7], [2.817, 7.115, 0.535], [9.067, 4.09, 7.762], [6.227, 7.349, 1.471], [9.722, 2.444, 3.578], [5.001, 5.518, 9.492], [3.905, 8.495, 3.457], [9.142, 6.982, 9.31], [7.492, 4.805, 0.608], [6.74, 8.146, 4.226], [3.165, 4.704, 7.88], [2.943, 5.99, 4.916], [7.435, 2.736, 4.954], [7.054, 8.87, 6.862], [6.77, 3.077, 9.289], [0.994, 5.441, 3.276], [9.219, 0.883, 5.612], [5.408, 2.153, 6.809], [0.203, 7.435, 1.16], [10.09, 8.969, 3.147], [0.281, 0.922, 7.735]], "Si": [[10.006, 7.439, 8.058], [4.629, 0.713, 6.943], [4.275, 5.887, 8.051], [6.818, 8.661, 0.664], [9.836, 10.395, 8.586], [8.508, 1.684, 4.35], [6.995, 3.246, 0.43], [1.414, 3.568, 10.463], [2.212, 8.162, 7.602], [9.434, 7.888, 2.065], [2.152, 4.767, 4.181], [6.852, 9.53, 8.307]]}}, "run_times": ["a learned potential's quench at 7 K/ps in LAMMPS, 4 melts to a run, 4 runs (398 to 401 atoms): 2,534 to 4,095 s each on 4 vCPUs (AMD EPYC, Intel Xeon).", "a learned potential's quench of 6 small cells in LAMMPS (81 atoms): 174 s on 4 vCPUs (Intel Xeon).", "r²SCAN relaxation, 6 runs (79 to 81 atoms): 31 to 68 s each on 16 vCPUs (AMD EPYC).", "r²SCAN single point, 6 runs (79 to 81 atoms): 7 to 14 s each on 16 vCPUs (AMD EPYC, Intel Xeon).", "HSE06 single point, 6 runs (79 to 81 atoms): 15 to 31 s each on 16 vCPUs (AMD EPYC)."]}